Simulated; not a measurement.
{"series": "Selective deposition: AlMe₂(OiPr) [isopropoxodimethylaluminium] on a layer of AcOH [acetic acid] on each surface", "what_changes": "the surface", "about": "These values are gathered from the members' own records, and the series may have further members that aren't given here. A pair of members is compared in the methods that have both. The methods disagree on it if two put it in opposite orders, each by more than any stated margin, and it's otherwise too close to tell if one is within that margin. Signs are counted likewise. A percentage is null where the mean size is within the margin. Agreement between methods doesn't show that they're right.", "quantities": [{"quantity": "the whole precursor's adsorption energy on the full layer, in eV", "methods_and_checks": ["Plane-wave PAW DFT on slabs in the DFT code. Learned potentials proposed the structures, r²SCAN+rVV10 converged them, and any other method is a single point on those. Energies have no zero-point terms. Each member has the fastest of its searched reactions, by transition-state theory at 250 °C and 10 Pa, so the sort can change along the series. A product can fall back until its by-product leaves, or until a further step uses it up, which is assumed to take a second. An H atom that splits off an arriving molecule on a metal is assumed not to return. The layer is one packing in a small periodic cell, on an ideal slab, and a missing molecule repeats in every cell. A real layer has a range of gaps, and boundaries and dirt, and can spread aside to make room. A co-reactant can also change it, as by hydrolysing a silane's remaining ligands. So these numbers don't say whether a real film grows. No barrier in a layer has been checked against a measurement. Forty cases on layers were searched again, from another seed and with twice the effort. In r²SCAN+rVV10, 76 bound states moved by 0.06 eV on average (5% of the binding), and three were lower by 0.2 to 0.9 eV. 126 reactions' tops moved by 0.15 eV (13% of their mean distance from the gas's level): 12 were lower by 0.2 to 1.3 eV, and 14 higher by 0.2 to 1.0. So the fastest rate at 250 °C moved over a hundredfold on 17 of 75 faces. Both searches share their potentials and their rules for sites, and can miss the same path. These are calculated steps on ideal slabs, and no forecast of whether or where a film grows, even where the methods agree. A rule that we built on such steps called 22 of 50 published cases of selective deposition rightly (44%), where always saying “no selectivity” gets 25."], "members": [{"member": "amorphous Al₂O₃ with 7.2 OH per nm²", "r²SCAN+rVV10": -1.52, "rev-vdW-DF2": -1.28, "optB88-vdW": -1.52, "HSE06-D3(BJ)": -1.45, "ωB97M-V": -1.54}, {"member": "amorphous SiO₂ with 4.1 OH per nm²", "r²SCAN+rVV10": -1.46, "rev-vdW-DF2": -1.27, "optB88-vdW": -1.53, "HSE06-D3(BJ)": -1.44, "ωB97M-V": -1.46}, {"member": "bare Cu(111)", "r²SCAN+rVV10": -0.78, "rev-vdW-DF2": -0.42, "optB88-vdW": -0.66}, {"member": "bare Ru(0001)", "r²SCAN+rVV10": -1.09, "rev-vdW-DF2": -0.83, "optB88-vdW": -1.04}]}, {"quantity": "the energy of the fastest reaction's top on the full layer, from the reactants, in eV", "methods_and_checks": ["Plane-wave PAW DFT on slabs in the DFT code. Learned potentials proposed the structures, r²SCAN+rVV10 converged them, and any other method is a single point on those. Energies have no zero-point terms. Each member has the fastest of its searched reactions, by transition-state theory at 250 °C and 10 Pa, so the sort can change along the series. A product can fall back until its by-product leaves, or until a further step uses it up, which is assumed to take a second. An H atom that splits off an arriving molecule on a metal is assumed not to return. The layer is one packing in a small periodic cell, on an ideal slab, and a missing molecule repeats in every cell. A real layer has a range of gaps, and boundaries and dirt, and can spread aside to make room. A co-reactant can also change it, as by hydrolysing a silane's remaining ligands. So these numbers don't say whether a real film grows. No barrier in a layer has been checked against a measurement. Forty cases on layers were searched again, from another seed and with twice the effort. In r²SCAN+rVV10, 76 bound states moved by 0.06 eV on average (5% of the binding), and three were lower by 0.2 to 0.9 eV. 126 reactions' tops moved by 0.15 eV (13% of their mean distance from the gas's level): 12 were lower by 0.2 to 1.3 eV, and 14 higher by 0.2 to 1.0. So the fastest rate at 250 °C moved over a hundredfold on 17 of 75 faces. Both searches share their potentials and their rules for sites, and can miss the same path. These are calculated steps on ideal slabs, and no forecast of whether or where a film grows, even where the methods agree. A rule that we built on such steps called 22 of 50 published cases of selective deposition rightly (44%), where always saying “no selectivity” gets 25."], "members": [{"member": "amorphous Al₂O₃ with 7.2 OH per nm²", "note": "O–H* + AlMe₂(OiPr) → O–AlMe₂* + iPrOH. Somewhere on its path other bonds changed too, or an inhibitor was pushed up.", "r²SCAN+rVV10": 0.79, "rev-vdW-DF2": 1.36, "optB88-vdW": 1.01, "HSE06-D3(BJ)": 1.02, "ωB97M-V": 0.69}, {"member": "amorphous SiO₂ with 4.1 OH per nm²", "note": "O–H* + AlMe₂(OiPr) → O–AlMe₂* + iPrOH.", "r²SCAN+rVV10": -0.59, "rev-vdW-DF2": -0.37, "optB88-vdW": -0.65, "HSE06-D3(BJ)": -0.49, "ωB97M-V": -0.63}, {"member": "bare Cu(111)", "note": "[C₂H₃O₂]* + AlMe₂(OiPr) → Me* + [C₂H₃O₂]AlMe(OiPr)*, where the inhibitor's group is in square brackets. Its top is a constrained structure, and no saddle.", "rev-vdW-DF2": 0.22, "optB88-vdW": -0.01}, {"member": "bare Ru(0001)", "note": "[C₂H₃O₂]* + AlMe₂(OiPr) → Me* + [C₂H₃O₂]AlMe(OiPr)*, where the inhibitor's group is in square brackets.", "r²SCAN+rVV10": 0.59, "rev-vdW-DF2": 1.01, "optB88-vdW": 0.8}]}, {"quantity": "the whole precursor's adsorption energy on the layer with one molecule missing, in eV", "methods_and_checks": ["Plane-wave PAW DFT on slabs in the DFT code. Learned potentials proposed the structures, r²SCAN+rVV10 converged them, and any other method is a single point on those. Energies have no zero-point terms. Each member has the fastest of its searched reactions, by transition-state theory at 250 °C and 10 Pa, so the sort can change along the series. A product can fall back until its by-product leaves, or until a further step uses it up, which is assumed to take a second. An H atom that splits off an arriving molecule on a metal is assumed not to return. The layer is one packing in a small periodic cell, on an ideal slab, and a missing molecule repeats in every cell. A real layer has a range of gaps, and boundaries and dirt, and can spread aside to make room. A co-reactant can also change it, as by hydrolysing a silane's remaining ligands. So these numbers don't say whether a real film grows. No barrier in a layer has been checked against a measurement. Forty cases on layers were searched again, from another seed and with twice the effort. In r²SCAN+rVV10, 76 bound states moved by 0.06 eV on average (5% of the binding), and three were lower by 0.2 to 0.9 eV. 126 reactions' tops moved by 0.15 eV (13% of their mean distance from the gas's level): 12 were lower by 0.2 to 1.3 eV, and 14 higher by 0.2 to 1.0. So the fastest rate at 250 °C moved over a hundredfold on 17 of 75 faces. Both searches share their potentials and their rules for sites, and can miss the same path. These are calculated steps on ideal slabs, and no forecast of whether or where a film grows, even where the methods agree. A rule that we built on such steps called 22 of 50 published cases of selective deposition rightly (44%), where always saying “no selectivity” gets 25."], "members": [{"member": "amorphous Al₂O₃ with 7.2 OH per nm²", "r²SCAN+rVV10": -1.69, "rev-vdW-DF2": -1.4, "optB88-vdW": -1.69, "HSE06-D3(BJ)": -1.62, "ωB97M-V": -1.73}, {"member": "amorphous SiO₂ with 4.1 OH per nm²", "r²SCAN+rVV10": -1.44, "rev-vdW-DF2": -1.25, "optB88-vdW": -1.47, "HSE06-D3(BJ)": -1.38, "ωB97M-V": -1.43}, {"member": "bare Cu(111)", "r²SCAN+rVV10": -1.37, "rev-vdW-DF2": -0.97, "optB88-vdW": -1.22}, {"member": "bare Ru(0001)", "r²SCAN+rVV10": -1.17, "rev-vdW-DF2": -0.73, "optB88-vdW": -0.94}]}, {"quantity": "the energy of the fastest reaction's top on the layer with one molecule missing, from the reactants, in eV", "methods_and_checks": ["Plane-wave PAW DFT on slabs in the DFT code. Learned potentials proposed the structures, r²SCAN+rVV10 converged them, and any other method is a single point on those. Energies have no zero-point terms. Each member has the fastest of its searched reactions, by transition-state theory at 250 °C and 10 Pa, so the sort can change along the series. A product can fall back until its by-product leaves, or until a further step uses it up, which is assumed to take a second. An H atom that splits off an arriving molecule on a metal is assumed not to return. The layer is one packing in a small periodic cell, on an ideal slab, and a missing molecule repeats in every cell. A real layer has a range of gaps, and boundaries and dirt, and can spread aside to make room. A co-reactant can also change it, as by hydrolysing a silane's remaining ligands. So these numbers don't say whether a real film grows. No barrier in a layer has been checked against a measurement. Forty cases on layers were searched again, from another seed and with twice the effort. In r²SCAN+rVV10, 76 bound states moved by 0.06 eV on average (5% of the binding), and three were lower by 0.2 to 0.9 eV. 126 reactions' tops moved by 0.15 eV (13% of their mean distance from the gas's level): 12 were lower by 0.2 to 1.3 eV, and 14 higher by 0.2 to 1.0. So the fastest rate at 250 °C moved over a hundredfold on 17 of 75 faces. Both searches share their potentials and their rules for sites, and can miss the same path. These are calculated steps on ideal slabs, and no forecast of whether or where a film grows, even where the methods agree. A rule that we built on such steps called 22 of 50 published cases of selective deposition rightly (44%), where always saying “no selectivity” gets 25."], "members": [{"member": "amorphous Al₂O₃ with 7.2 OH per nm²", "note": "O–H* + AlMe₂(OiPr) → O–AlMe(OiPr)* + CH₄. Somewhere on its path other bonds changed too, or an inhibitor was pushed up.", "r²SCAN+rVV10": -0.14, "rev-vdW-DF2": 0.19, "optB88-vdW": -0.19, "HSE06-D3(BJ)": -0.05, "ωB97M-V": -0.21}, {"member": "amorphous SiO₂ with 4.1 OH per nm²", "note": "O–H* + AlMe₂(OiPr) → O–AlMe₂* + iPrOH.", "r²SCAN+rVV10": -0.99, "rev-vdW-DF2": -0.86, "optB88-vdW": -1.17, "HSE06-D3(BJ)": -1.06, "ωB97M-V": -0.96}, {"member": "bare Cu(111)", "note": "[C₂H₃O₂]* + AlMe₂(OiPr) → Me* + [C₂H₃O₂]AlMe(OiPr)*, where the inhibitor's group is in square brackets.", "r²SCAN+rVV10": -0.72, "rev-vdW-DF2": -0.4, "optB88-vdW": -0.62}, {"member": "bare Ru(0001)", "note": "[C₂H₃O₂]* + AlMe₂(OiPr) → Me* + [C₂H₃O₂]AlMe(OiPr)*, where the inhibitor's group is in square brackets.", "r²SCAN+rVV10": -0.71, "rev-vdW-DF2": -0.29, "optB88-vdW": -0.53}]}]}